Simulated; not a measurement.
{"series": "Paramagnetic Pb on a cation's site, where that cation's formal charge and the defect's charge add to +5, with S = 1/2", "what_changes": "the host or the site, and with them perhaps the atom that holds the spin", "about": "These values are gathered from the members' own records, and the series may have further members that aren't given here. A pair of members is compared in the methods that have both. The methods disagree on it if two put it in opposite orders, each by more than any stated margin, and it's otherwise too close to tell if one is within that margin. Signs are counted likewise. A percentage is null where the mean size is within the margin. Agreement between methods doesn't show that they're right.", "quantities": [{"quantity": "the isotropic hyperfine coupling of ²⁰⁷Pb, in MHz", "methods_and_checks": ["These are calculated by DFT in VASP, in HSE06, a dielectric-dependent PBE0, r²SCAN and PBEsol, all at HSE06's static structure, with no spin–orbit coupling. Even in the hybrids, a small isotropic part can be off by tens of per cent or more for that reason, as each record's tests on radicals show. Each cell has one k-point. For the same spin density a coupling goes as 1/S. Against measured couplings, HSE06's median error in size was 7% for nuclei other than transition-metal guests' own, which passed our check, and 39% for those, which missed it: d³ and d⁵ ions were too small, and the d⁷ and d⁸ ions of Co, Ni and Cu too large."], "members": [{"member": "Pb_Hf(+1) in monoclinic HfO₂", "HSE06": -488.0, "DD-PBE0": -463.0, "r²SCAN": -403.0, "PBEsol": -227.0}, {"member": "Pb_Si(+1) in α-quartz SiO₂", "HSE06": -48.2, "DD-PBE0": -2.4, "r²SCAN": -107.0, "PBEsol": -189.0}, {"member": "Pb_Zr(+1) in monoclinic ZrO₂", "note": "a small coupling of Zr is rough", "HSE06": -457.0, "DD-PBE0": -424.0, "r²SCAN": -388.0, "PBEsol": -226.0}], "agreement": {"margin": 1.0, "all methods": {"on_each_member's_sign": {"agree": 3, "disagree": 0}, "on_each_pair's_order": {"agree": 2, "disagree": 0, "too_close_to_tell": 1}}, "DD-PBE0 against HSE06": {"on_each_member's_sign": {"agree": 3, "disagree": 0}, "on_each_pair's_order": {"agree": 3, "disagree": 0}, "mean_difference": 34.6, "mean_absolute_difference_as_percent_of_the_mean_size": 10.5, "mean_absolute_difference_in_changes_between_members_as_percent_of_their_mean_size": 4.7}, "r²SCAN against HSE06": {"on_each_member's_sign": {"agree": 3, "disagree": 0}, "on_each_pair's_order": {"agree": 3, "disagree": 0}, "mean_difference": 31.7, "mean_absolute_difference_as_percent_of_the_mean_size": 21.4, "mean_absolute_difference_in_changes_between_members_as_percent_of_their_mean_size": 32.7}, "PBEsol against HSE06": {"on_each_member's_sign": {"agree": 3, "disagree": 0}, "on_each_pair's_order": {"agree": 2, "disagree": 0, "too_close_to_tell": 1}, "mean_difference": 117.0, "mean_absolute_difference_as_percent_of_the_mean_size": 63.7, "mean_absolute_difference_in_changes_between_members_as_percent_of_their_mean_size": 91.4}}}, {"quantity": "the net spin in the space that is nearer to the guest than to any other atom, in electrons", "methods_and_checks": ["These are calculated by DFT in VASP, in HSE06, a dielectric-dependent PBE0, r²SCAN and PBEsol, all at HSE06's static structure, with no spin–orbit coupling. Even in the hybrids, a small isotropic part can be off by tens of per cent or more for that reason, as each record's tests on radicals show. Each cell has one k-point. For the same spin density a coupling goes as 1/S. Against measured couplings, HSE06's median error in size was 7% for nuclei other than transition-metal guests' own, which passed our check, and 39% for those, which missed it: d³ and d⁵ ions were too small, and the d⁷ and d⁸ ions of Co, Ni and Cu too large."], "members": [{"member": "Pb_Hf(+1) in monoclinic HfO₂", "HSE06": -0.001, "DD-PBE0": -0.001, "r²SCAN": 0.0, "PBEsol": 0.002}, {"member": "Pb_Si(+1) in α-quartz SiO₂", "HSE06": -0.005, "DD-PBE0": -0.005, "r²SCAN": -0.006, "PBEsol": -0.005}, {"member": "Pb_Zr(+1) in monoclinic ZrO₂", "note": "a small coupling of Zr is rough", "HSE06": -0.001, "DD-PBE0": 0.0, "r²SCAN": 0.0, "PBEsol": 0.002}], "agreement": {"margin": 0.02, "all methods": {"on_each_member's_sign": {"agree": 0, "disagree": 0, "too_close_to_tell": 3}, "on_each_pair's_order": {"agree": 0, "disagree": 0, "too_close_to_tell": 3}}, "DD-PBE0 against HSE06": {"on_each_member's_sign": {"agree": 0, "disagree": 0, "too_close_to_tell": 3}, "on_each_pair's_order": {"agree": 0, "disagree": 0, "too_close_to_tell": 3}, "mean_difference": 0.000333, "mean_absolute_difference_as_percent_of_the_mean_size": null, "mean_absolute_difference_in_changes_between_members_as_percent_of_their_mean_size": null}, "r²SCAN against HSE06": {"on_each_member's_sign": {"agree": 0, "disagree": 0, "too_close_to_tell": 3}, "on_each_pair's_order": {"agree": 0, "disagree": 0, "too_close_to_tell": 3}, "mean_difference": 0.000333, "mean_absolute_difference_as_percent_of_the_mean_size": null, "mean_absolute_difference_in_changes_between_members_as_percent_of_their_mean_size": null}, "PBEsol against HSE06": {"on_each_member's_sign": {"agree": 0, "disagree": 0, "too_close_to_tell": 3}, "on_each_pair's_order": {"agree": 0, "disagree": 0, "too_close_to_tell": 3}, "mean_difference": 0.002, "mean_absolute_difference_as_percent_of_the_mean_size": null, "mean_absolute_difference_in_changes_between_members_as_percent_of_their_mean_size": null}}}]}